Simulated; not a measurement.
{"material": "I-42d ZnSnAs₂(110) on F-43m BAs(110)", "family": "junctions of semiconductors and insulators", "design": {"substrate": "BAs", "film": "ZnSnAs2", "fit": 1}, "method": "One abrupt interface between two stoichiometric slabs in vacuum, at 0 K, with the film strained to the substrate. Indices are on the axes of each space group's standard setting. Each crystal was relaxed beforehand in r²SCAN+rVV10 in VASP. The learned potential PET-MAD ranked its faces and endings, and with D3 chose the arrangement, and but for magnetic metals and some other magnets set the film's thinning and inner displacements and each slab's far face, which DFT holds as they are. r²SCAN+rVV10 in our DFT code (PAW, 480 eV, dipole correction) relaxed up to 6 Å on each side of the interface, and the same atoms of each slab alone, for up to three pairs of endings. The values are those of the pair with the highest work of separation less the cost of its two cuts, which is the potential's less what the bare slabs gain in DFT. Band edges are those of the unstrained bulk crystals in HSE06, plus any spin–orbit shift from r²SCAN in VASP, lined up by the atoms' potentials in each slab's middle, and followed to the interface along any field there.", "check_against_measurements": {"summary": "The valence offsets were compared with published measurements on 103 pairs, whatever face was measured, and the conduction offsets on 40, many of them derived from measured gaps. They were 0.91 and 0.93 eV off (root mean square). Half of the valence offsets were within 0.38 eV, but 19 missed by over 1 eV, and the worst by 3.9 eV. Sorted afterwards, those with a face that is said to be made neutral by a partly filled plane, or with a warning of a field, did no better than predicting no change, and those with a gap of over 6 eV were about 1.2 eV off. The work and the dipole are unchecked. About a fifth of the library was added after this comparison: most of its magnets, ordered alloys and semimetals, every crystal of over 24 atoms, and those with Pr, Nd or a noble gas.", "properties": {"valence offset": {"bar": "missed, with a mean error in a change of 0.92 eV, against a bar of 0.35 and 1.76 for predicting no change", "least_change_taken_as_resolved": "0.95 eV"}, "conduction offset": {"bar": "missed, with a mean error in a change of 0.70 eV, against a bar of 0.35 and 1.42 for predicting no change", "least_change_taken_as_resolved": "0.95 eV"}}}, "known_limit": "Our DFT code often warns that a k-mesh, which is shifted off Γ, lacks the crystal's symmetry. For 107 bulk crystals with that warning, the HSE06 gaps were within 0.1 eV of VASP's. Its effect on the slabs is untested.", "warnings": ["Nothing tests how far the two crystals would react in time, or whether this interface could be grown. Other faces, endings or oxygen contents can give very different values."], "caution": "Some of these results are doubtful; see the notes after them.", "substrate": {"formula": "BAs", "space_group": "F-43m", "lattice_lengths_A": [4.78, 4.78, 4.78], "face": "(110)", "cells_in_the_ending": 1, "outer_planes_before_relaxing": "BAs, BAs at 1.7 Å", "on_the_relaxed_bare_face": "each element's outermost atom lies at a depth of 0.0 Å for As and 0.5 Å for B", "hse06_gap_eV": 1.75, "r2scan_rvv10_gap_without_spin_orbit_coupling_eV": 1.34, "spin_orbit_coupling_included": true, "bare_ionisation_energy_eV": 5.45, "bare_electron_affinity_eV": 3.69}, "film": {"formula": "ZnSnAs2", "space_group": "I-42d", "lattice_lengths_A": [5.851, 5.851, 11.709], "face": "(110)", "cells_in_the_ending": 1, "outer_planes_before_relaxing": "ZnSnAs₂, ZnSnAs₂ at 2.2 Å", "on_the_relaxed_bare_face": "each element's outermost atom lies at a depth of 0.0 Å for As, 0.7 Å for Sn and 0.8 Å for Zn", "note": "The lattice lengths are the unstrained crystal's, and the bare levels the strained film's.", "hse06_gap_eV": 0.64, "r2scan_rvv10_gap_without_spin_orbit_coupling_eV": 0.35, "spin_orbit_coupling_included": true, "bare_ionisation_energy_eV": 5.12, "bare_electron_affinity_eV": 4.48}, "fit": "2 cells of ZnSnAs₂(110) on 6 of BAs(110), with [1-10] along [1-1-1], in 97.0 Å² and 256 atoms; the film is strained by +0.1% and +0.0% in the plane and +0.1% along its normal", "values": {"valence_offset_eV": -0.32, "conduction_offset_eV": -1.43, "work_of_separation_J_per_m2": 1.34, "shortest_distance_across_A": 2.05, "interface_dipole_eV": -0.64, "alignment": "staggered (type II), with the lower conduction edge in ZnSnAs₂ and the higher valence edge in BAs"}, "standard_errors": {"valence_offset_eV": 0.2, "conduction_offset_eV": 0.2, "interface_dipole_eV": 0.2}, "definitions": {"valence_offset_eV": "The film's valence edge less the substrate's.", "conduction_offset_eV": "The film's conduction edge less the substrate's.", "work_of_separation_J_per_m2": "The energy to part the interface into two relaxed slabs, with the film still strained.", "shortest_distance_across_A": "The shortest distance between an atom of the substrate and one of the film.", "interface_dipole_eV": "How far joining raises the film's levels against the substrate's, from where a common vacuum level puts them.", "standard_errors": "Rough allowances for tied endings, a field in a slab, charge in r²SCAN's bands or a semimetal's gap on the k-mesh. They aren't statistical, and leave out the method's own error."}, "search": ["the learned potential PET-MAD, with D3's dispersion, relaxed 32 placings, and has a work of separation of 1.32 J/m² for this one", "BAs ends, before relaxing and in one cell of its face, in BAs, BAs at 1.7 Å", "ZnSnAs₂ ends, before relaxing and in one cell of its face, in ZnSnAs₂, ZnSnAs₂ at 2.2 Å"], "other_endings": [], "bonding": "shortest distance across 2.05 Å (As–B, the film's atom first); contacts within 1.17 times their covalent radii and 0.7 Å of both atoms' shortest: As–B 4.1 per nm² at 2.05–2.22 Å, Zn–B 1.0 per nm² at 2.09 Å, Sn–B 1.0 per nm² at 2.33 Å, Zn–As 1.0 per nm² at 2.37 Å, Sn–As 2.1 per nm² at 2.55–2.80 Å, As–As 2.1 per nm² at 2.61–2.64 Å", "structure": {"cell_A": [[6.761, 4.78, 0.0], [-6.761, 9.561, 0.0], [0.0, 0.0, 60.48]], "symbols": "B As B As B As B As B As B As B As B As B As B As B As B As B As B As B As B As B As B As B As B As B As B As B As B As B As B As B As B As B As B As B As B As B As B As B As B As B As B As B As B As B As B As B As B As B As B As B As B As B As B As B As B As B As B As B As B As B As B As B As B As B As B As B As B As B As B As B As B As B As B As B As B As B As B As B As B As B As B As B As B As B As B As B As B As As Zn Sn As As Zn Sn As As Zn Sn As As Zn Sn As As Zn Sn As As Zn Sn As As Zn Sn As As Zn Sn As As Zn Sn As As Zn Sn As As Zn Sn As As Zn Sn As As Zn Sn As As Zn Sn As As Zn Sn As As Zn Sn As As Zn Sn As As Zn Sn As As Zn Sn As As Zn Sn As As Zn Sn As As Zn Sn As", "substrate_atoms": 168, "positions_from_the_learned_potential_A": [[-1.69, 6.9, 8.34], [-3.38, 5.9, 7.82], [-3.38, 9.56, 9.64], [-1.69, 8.39, 9.66], [-1.69, 7.16, 11.36], [-3.38, 5.97, 11.34], [-3.38, 4.78, 13.04], [-1.69, 8.37, 13.04], [-1.69, 7.17, 14.73], [-3.38, 5.98, 14.73], [-3.38, 4.78, 16.42], [-1.69, 8.37, 16.42], [-1.69, 7.17, 18.11], [-3.38, 5.98, 18.11], [-3.38, 9.56, 19.8], [-1.69, 8.37, 19.8], [-1.69, 7.17, 21.49], [-3.38, 5.98, 21.49], [-3.38, 4.78, 23.18], [-1.69, 8.37, 23.18], [-1.69, 7.17, 24.87], [-3.38, 5.98, 24.87], [-3.38, 4.78, 26.54], [-1.68, 8.35, 26.56], [-1.65, 7.19, 28.25], [-3.35, 6.0, 28.21], [-3.32, 4.87, 29.9], [-1.62, 8.25, 30.05], [-1.69, 11.68, 8.34], [-3.38, 10.68, 7.82], [3.38, 4.78, 9.64], [5.07, 3.61, 9.66], [-1.69, 11.94, 11.36], [-3.38, 10.75, 11.34], [-3.38, 9.56, 13.04], [-1.69, 13.15, 13.04], [-1.69, 11.95, 14.73], [-3.38, 10.76, 14.73], [-3.38, 9.56, 16.42], [5.07, 3.59, 16.42], [-1.69, 11.95, 18.11], [-3.38, 10.76, 18.11], [3.38, 4.78, 19.8], [5.07, 3.59, 19.8], [-1.69, 11.95, 21.49], [-3.38, 10.76, 21.49], [-3.38, 9.56, 23.18], [5.07, 3.59, 23.18], [-1.69, 11.95, 24.87], [-3.38, 10.76, 24.87], [-3.37, 9.55, 26.57], [5.05, 3.59, 26.55], [-1.71, 11.99, 28.27], [-3.37, 10.7, 28.32], [-3.33, 9.34, 30.0], [5.08, 3.72, 29.92], [1.69, 2.12, 8.34], [-0.0, 1.12, 7.82], [-0.0, 4.78, 9.64], [1.69, 3.61, 9.66], [1.69, 2.38, 11.36], [0.0, 1.19, 11.34], [0.0, 0.0, 13.04], [1.69, 3.59, 13.04], [1.69, 2.39, 14.73], [0.0, 1.2, 14.73], [0.0, 0.0, 16.42], [1.69, 3.59, 16.42], [1.69, 2.39, 18.11], [0.0, 1.2, 18.11], [-0.0, 4.78, 19.8], [1.69, 3.59, 19.8], [1.69, 2.39, 21.49], [0.0, 1.2, 21.49], [0.0, 0.0, 23.18], [1.69, 3.59, 23.18], [1.69, 2.39, 24.87], [-0.0, 1.2, 24.87], [0.0, 14.33, 26.54], [1.7, 3.58, 26.55], [1.74, 2.39, 28.23], [0.03, 1.21, 28.2], [-6.69, 9.57, 29.85], [1.73, 3.53, 29.97], [1.69, 6.9, 8.34], [-0.0, 5.9, 7.82], [-0.0, 9.56, 9.64], [1.69, 8.39, 9.66], [1.69, 7.16, 11.36], [0.0, 5.97, 11.34], [0.0, 4.78, 13.04], [1.69, 8.37, 13.04], [1.69, 7.17, 14.73], [0.0, 5.98, 14.73], [0.0, 4.78, 16.42], [1.69, 8.37, 16.42], [1.69, 7.17, 18.11], [0.0, 5.98, 18.11], [0.0, 9.56, 19.8], [1.69, 8.37, 19.8], [1.69, 7.17, 21.49], [0.0, 5.98, 21.49], [0.0, 4.78, 23.18], [1.69, 8.37, 23.18], [1.69, 7.17, 24.87], [-0.0, 5.98, 24.87], [0.01, 4.77, 26.58], [1.67, 8.37, 26.55], [1.66, 7.19, 28.25], [-0.01, 5.93, 28.32], [0.01, 4.61, 30.03], [1.69, 8.59, 29.81], [1.69, 11.68, 8.34], [-0.0, 10.68, 7.82], [-0.0, 14.34, 9.64], [-5.07, 8.39, 9.66], [1.69, 11.94, 11.36], [0.0, 10.75, 11.34], [0.0, 9.56, 13.04], [-5.07, 8.37, 13.04], [-5.07, 7.17, 14.73], [0.0, 10.76, 14.73], [0.0, 9.56, 16.42], [-5.07, 8.37, 16.42], [1.69, 11.95, 18.11], [-0.0, 10.76, 18.11], [-0.0, 14.34, 19.8], [-5.07, 8.37, 19.8], [-5.07, 7.17, 21.49], [-0.0, 10.76, 21.49], [0.0, 9.56, 23.18], [-5.07, 8.37, 23.18], [-5.07, 7.17, 24.87], [-0.0, 10.76, 24.87], [-0.02, 9.56, 26.54], [-5.06, 8.37, 26.54], [1.67, 11.9, 28.16], [-0.05, 10.78, 28.19], [0.01, 9.72, 29.94], [-5.16, 8.2, 29.87], [5.07, 6.9, 8.34], [3.38, 5.9, 7.82], [3.38, 9.56, 9.64], [-1.69, 3.61, 9.66], [5.07, 7.16, 11.36], [3.38, 5.97, 11.34], [3.38, 4.78, 13.04], [-1.69, 3.59, 13.04], [-1.69, 2.39, 14.73], [3.38, 5.98, 14.73], [3.38, 4.78, 16.42], [-1.69, 3.59, 16.42], [5.07, 7.17, 18.11], [3.38, 5.98, 18.11], [3.38, 9.56, 19.8], [-1.69, 3.59, 19.8], [-1.69, 2.39, 21.49], [3.38, 5.98, 21.49], [3.38, 4.78, 23.18], [-1.69, 3.59, 23.18], [5.07, 7.17, 24.87], [3.38, 5.98, 24.87], [3.36, 4.77, 26.54], [-1.69, 3.59, 26.54], [5.05, 7.11, 28.17], [3.33, 5.99, 28.2], [3.43, 4.89, 29.93], [-1.8, 3.51, 29.83], [-3.05, 9.77, 52.6], [-5.44, 9.57, 51.94], [-1.94, 12.04, 51.97], [0.48, 12.2, 52.66], [0.39, 1.65, 50.42], [1.09, 11.2, 50.49], [-2.23, 8.71, 50.36], [-3.21, 6.29, 50.22], [0.23, 12.26, 48.39], [-2.23, 12.31, 48.25], [-5.6, 9.93, 48.27], [-2.99, 9.98, 48.16], [-3.0, 6.4, 46.3], [4.53, 6.35, 46.21], [1.14, 11.12, 46.21], [0.22, 1.5, 46.11], [-3.16, 9.87, 44.23], [-5.62, 9.93, 44.13], [-2.24, 12.32, 44.14], [0.38, 12.38, 44.04], [0.38, 1.62, 42.16], [1.15, 11.13, 42.07], [4.52, 6.34, 42.07], [-3.16, 6.28, 41.97], [0.22, 12.26, 40.09], [-2.24, 12.32, 39.99], [-5.62, 9.93, 40.0], [-3.0, 9.99, 39.9], [-3.0, 6.4, 38.02], [-2.23, 8.74, 37.93], [1.14, 11.12, 37.93], [0.22, 1.5, 37.83], [-3.15, 9.84, 35.98], [-5.58, 9.87, 35.91], [-2.27, 12.28, 35.9], [0.33, 12.36, 35.72], [0.42, 1.74, 34.04], [1.11, 4.07, 33.74], [4.64, 6.18, 33.94], [-3.25, 6.31, 33.76], [0.5, 11.22, 31.44], [-1.75, 12.12, 31.96], [0.95, 1.36, 31.55], [-3.31, 10.26, 31.83], [3.71, 7.38, 52.6], [1.32, 7.18, 51.94], [-1.94, 4.87, 51.97], [0.48, 5.03, 52.66], [0.39, 8.82, 50.42], [1.09, 4.03, 50.49], [4.53, 6.32, 50.36], [3.55, 3.9, 50.22], [0.23, 5.09, 48.39], [-2.23, 5.14, 48.25], [1.16, 7.54, 48.27], [3.77, 7.59, 48.16], [3.76, 4.01, 46.3], [-2.23, 8.74, 46.21], [1.14, 3.95, 46.21], [0.22, 8.68, 46.11], [3.6, 7.48, 44.23], [1.14, 7.54, 44.13], [-2.24, 5.15, 44.14], [0.38, 5.21, 44.04], [0.38, 8.79, 42.16], [1.15, 3.96, 42.07], [-2.24, 8.73, 42.07], [3.6, 3.89, 41.97], [0.22, 5.09, 40.09], [-2.24, 5.15, 39.99], [1.14, 7.54, 40.0], [3.76, 7.6, 39.9], [3.76, 4.01, 38.02], [4.53, 6.35, 37.93], [1.14, 3.95, 37.93], [0.22, 8.68, 37.83], [3.58, 7.51, 35.93], [1.14, 7.54, 35.92], [-2.19, 5.17, 35.86], [0.42, 5.24, 35.78], [0.34, 8.72, 33.94], [1.12, 11.01, 33.83], [-2.32, 8.71, 33.77], [3.66, 3.79, 33.67], [-0.11, 5.3, 31.97], [-2.48, 6.02, 31.46], [1.42, 7.33, 32.0], [3.9, 6.48, 31.39]], "relaxed_positions_A": [[-1.69, 6.9, 8.34], [-3.38, 5.9, 7.82], [-3.38, 9.56, 9.64], [-1.69, 8.39, 9.66], [-1.69, 7.16, 11.36], [-3.38, 5.97, 11.34], [-3.38, 4.78, 13.04], [-1.69, 8.37, 13.04], [-1.69, 7.17, 14.73], [-3.38, 5.98, 14.73], [-3.38, 4.78, 16.42], [-1.69, 8.37, 16.42], [-1.69, 7.17, 18.11], [-3.38, 5.98, 18.11], [-3.38, 9.56, 19.8], [-1.69, 8.37, 19.8], [-1.69, 7.17, 21.49], [-3.38, 5.98, 21.49], [-3.38, 4.78, 23.18], [-1.69, 8.37, 23.18], [-1.69, 7.17, 24.87], [-3.38, 5.98, 24.87], [-3.38, 4.78, 26.55], [-1.68, 8.36, 26.56], [-1.65, 7.19, 28.27], [-3.35, 6.0, 28.22], [-3.32, 4.86, 29.92], [-1.63, 8.27, 30.06], [-1.69, 11.68, 8.34], [-3.38, 10.68, 7.82], [3.38, 4.78, 9.64], [5.07, 3.61, 9.66], [-1.69, 11.94, 11.36], [-3.38, 10.75, 11.34], [-3.38, 9.56, 13.04], [-1.69, 13.15, 13.04], [-1.69, 11.95, 14.73], [-3.38, 10.76, 14.73], [-3.38, 9.56, 16.42], [5.07, 3.59, 16.42], [-1.69, 11.95, 18.11], [-3.38, 10.76, 18.11], [3.38, 4.78, 19.8], [5.07, 3.59, 19.8], [-1.69, 11.95, 21.49], [-3.38, 10.76, 21.49], [-3.38, 9.56, 23.18], [5.07, 3.59, 23.18], [-1.69, 11.95, 24.87], [-3.38, 10.76, 24.87], [-3.37, 9.56, 26.58], [5.05, 3.59, 26.56], [-1.71, 12.0, 28.28], [-3.38, 10.71, 28.32], [-3.34, 9.36, 30.01], [5.08, 3.72, 29.95], [1.69, 2.12, 8.34], [-0.0, 1.12, 7.82], [-0.0, 4.78, 9.64], [1.69, 3.61, 9.66], [1.69, 2.38, 11.36], [0.0, 1.19, 11.34], [0.0, 0.0, 13.04], [1.69, 3.59, 13.04], [1.69, 2.39, 14.73], [0.0, 1.2, 14.73], [0.0, 0.0, 16.42], [1.69, 3.59, 16.42], [1.69, 2.39, 18.11], [0.0, 1.2, 18.11], [0.0, 4.78, 19.8], [1.69, 3.59, 19.8], [1.69, 2.39, 21.49], [0.0, 1.2, 21.49], [0.0, 0.0, 23.18], [1.69, 3.59, 23.18], [1.69, 2.39, 24.87], [0.0, 1.2, 24.87], [0.0, 14.33, 26.54], [1.7, 3.58, 26.55], [1.74, 2.39, 28.24], [0.03, 1.21, 28.21], [-6.7, 9.59, 29.87], [1.72, 3.54, 29.99], [1.69, 6.9, 8.34], [-0.0, 5.9, 7.82], [-0.0, 9.56, 9.64], [1.69, 8.39, 9.66], [1.69, 7.16, 11.36], [0.0, 5.97, 11.34], [0.0, 4.78, 13.04], [1.69, 8.37, 13.04], [1.69, 7.17, 14.73], [0.0, 5.98, 14.73], [0.0, 4.78, 16.42], [1.69, 8.37, 16.42], [1.69, 7.17, 18.11], [0.0, 5.98, 18.11], [0.0, 9.56, 19.8], [1.69, 8.37, 19.8], [1.69, 7.17, 21.49], [0.0, 5.98, 21.49], [0.0, 4.78, 23.18], [1.69, 8.37, 23.18], [1.69, 7.17, 24.87], [0.0, 5.98, 24.87], [0.01, 4.78, 26.58], [1.67, 8.38, 26.55], [1.66, 7.2, 28.26], [-0.02, 5.94, 28.32], [0.0, 4.61, 30.04], [1.69, 8.58, 29.83], [1.69, 11.68, 8.34], [-0.0, 10.68, 7.82], [-0.0, 14.34, 9.64], [-5.07, 8.39, 9.66], [1.69, 11.94, 11.36], [0.0, 10.75, 11.34], [0.0, 9.56, 13.04], [-5.07, 8.37, 13.04], [-5.07, 7.17, 14.73], [0.0, 10.76, 14.73], [0.0, 9.56, 16.42], [-5.07, 8.37, 16.42], [1.69, 11.95, 18.11], [0.0, 10.76, 18.11], [0.0, 14.34, 19.8], [-5.07, 8.37, 19.8], [-5.07, 7.17, 21.49], [0.0, 10.76, 21.49], [0.0, 9.56, 23.18], [-5.07, 8.37, 23.18], [-5.07, 7.17, 24.87], [0.0, 10.76, 24.87], [-0.02, 9.57, 26.54], [-5.06, 8.37, 26.54], [1.67, 11.91, 28.17], [-0.04, 10.79, 28.21], [0.01, 9.72, 29.95], [-5.15, 8.22, 29.89], [5.07, 6.9, 8.34], [3.38, 5.9, 7.82], [3.38, 9.56, 9.64], [-1.69, 3.61, 9.66], [5.07, 7.16, 11.36], [3.38, 5.97, 11.34], [3.38, 4.78, 13.04], [-1.69, 3.59, 13.04], [-1.69, 2.39, 14.73], [3.38, 5.98, 14.73], [3.38, 4.78, 16.42], [-1.69, 3.59, 16.42], [5.07, 7.17, 18.11], [3.38, 5.98, 18.11], [3.38, 9.56, 19.8], [-1.69, 3.59, 19.8], [-1.69, 2.39, 21.49], [3.38, 5.98, 21.49], [3.38, 4.78, 23.18], [-1.69, 3.59, 23.18], [5.07, 7.17, 24.87], [3.38, 5.98, 24.87], [3.36, 4.78, 26.54], [-1.69, 3.59, 26.54], [5.06, 7.12, 28.18], [3.34, 5.99, 28.21], [3.42, 4.89, 29.96], [-1.79, 3.52, 29.82], [-3.04, 9.79, 52.63], [-5.43, 9.58, 51.97], [-1.93, 12.05, 51.99], [0.49, 12.22, 52.69], [0.4, 1.66, 50.45], [1.1, 11.21, 50.51], [-2.22, 8.72, 50.38], [-3.2, 6.3, 50.24], [0.24, 12.27, 48.42], [-2.22, 12.32, 48.28], [-5.59, 9.94, 48.3], [-2.97, 9.99, 48.19], [-2.99, 6.42, 46.33], [4.54, 6.36, 46.23], [1.16, 11.14, 46.23], [0.23, 1.52, 46.14], [-3.15, 9.88, 44.26], [-5.6, 9.94, 44.16], [-2.22, 12.33, 44.16], [0.39, 12.39, 44.07], [0.39, 1.64, 42.19], [1.16, 11.14, 42.09], [4.54, 6.35, 42.09], [-3.15, 6.3, 42.0], [0.23, 12.27, 40.12], [-2.22, 12.33, 40.02], [-5.6, 9.94, 40.03], [-2.99, 10.0, 39.93], [-2.99, 6.42, 38.05], [-2.22, 8.75, 37.95], [1.16, 11.14, 37.95], [0.23, 1.52, 37.86], [-3.1, 9.84, 35.97], [-5.53, 9.88, 35.93], [-2.26, 12.29, 35.92], [0.35, 12.38, 35.77], [0.43, 1.75, 34.07], [1.1, 4.08, 33.72], [4.65, 6.17, 33.98], [-3.26, 6.31, 33.79], [0.57, 11.2, 31.47], [-1.66, 12.1, 32.0], [0.92, 1.37, 31.57], [-3.3, 10.31, 31.82], [3.72, 7.4, 52.63], [1.33, 7.19, 51.97], [-1.93, 4.88, 51.99], [0.49, 5.04, 52.69], [0.4, 8.83, 50.45], [1.1, 4.04, 50.51], [4.55, 6.33, 50.38], [3.56, 3.91, 50.24], [0.24, 5.1, 48.42], [-2.22, 5.15, 48.28], [1.17, 7.55, 48.3], [3.79, 7.6, 48.19], [3.77, 4.03, 46.33], [-2.22, 8.75, 46.23], [1.16, 3.96, 46.23], [0.23, 8.69, 46.14], [3.61, 7.49, 44.26], [1.16, 7.55, 44.16], [-2.22, 5.16, 44.16], [0.39, 5.22, 44.07], [0.39, 8.81, 42.19], [1.16, 3.97, 42.09], [-2.22, 8.75, 42.09], [3.61, 3.91, 42.0], [0.23, 5.1, 40.12], [-2.22, 5.16, 40.02], [1.16, 7.55, 40.03], [3.77, 7.61, 39.93], [3.77, 4.03, 38.05], [4.54, 6.36, 37.95], [1.16, 3.96, 37.95], [0.23, 8.69, 37.86], [3.59, 7.52, 35.96], [1.15, 7.55, 35.94], [-2.17, 5.18, 35.88], [0.45, 5.24, 35.8], [0.35, 8.73, 33.97], [1.11, 11.02, 33.88], [-2.31, 8.71, 33.72], [3.68, 3.78, 33.69], [-0.14, 5.33, 31.97], [-2.54, 6.03, 31.47], [1.44, 7.32, 32.03], [3.92, 6.48, 31.42]], "largest_force_eV_per_A": 0.015}, "notes_on_the_results": {"warnings": ["In r²SCAN's narrower gaps the two crystals' bands overlap, so charge that passes between them may make the offsets too small."]}, "run_times": ["structure search with the learned potential PET-MAD and D3 (256 atoms): 731 s on 16 vCPUs (AMD EPYC).", "r²SCAN+rVV10 potentials and edges of a bulk crystal in our DFT code, 2 runs (2 to 8 atoms): 4 to 6 s each on 16 vCPUs (AMD EPYC).", "HSE06 band edges of a bulk crystal in our DFT code, 2 runs (2 to 8 atoms): 8 to 9 s each on 16 vCPUs (AMD EPYC, Intel Xeon).", "r²SCAN+rVV10 relaxation of a slab in our DFT code, 3 runs (88 to 256 atoms): 93 to 834 s each on 16 vCPUs (AMD EPYC, Intel Xeon).", "r²SCAN+rVV10 single point of a slab in our DFT code, 3 runs (88 to 256 atoms): 157 to 381 s each on 16 vCPUs (AMD EPYC, Intel Xeon)."]}